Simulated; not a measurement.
{"formula": "La4Pt2Ga5", "space_group": "P2/m", "property": "orbital make-up of the electronic states", "method": {"name": "r²SCAN, with Löwdin's projections of the states", "program": "our DFT code", "known_error": "In our tests on 61 crystals, our DFT code and VASP agreed within 0.05 eV on a centre and 1 point on a share nine times in ten, but another choice of orbitals often changes a share by 10 to 60% of itself, and typically moves a centre by 0.1 eV, or by 0.3 for an early metal's d and 0.7 for a metal's p."}, "notes": ["Our DFT code projects the states on free atoms' orbitals, made orthogonal by Löwdin's method, and our own script averages over energy, so counts and shares are approximate.", "A shell's centre is the mean energy of the middle 80% of its filled states, over all its element's atoms, and its marks are the means around their 10% and 90% points. Its count includes its share of the bonds, so a formally empty shell has one too.", "Energies are from the Fermi level, and states are counted down to −12 eV, or −17 for La 5d, Ga 4s and Ga 4p. A shell may have gaps between its marks, so its centre is a mean and needn't be a level. Weight in a distant band can pull a mark far out, and the centre too.", "Densities of states are of both spins, and are converged to about 5%, except beside narrow peaks and in dips. Those at the Fermi level are averaged over about 0.1 eV, so beside a steep edge they take in its tail.", "The rest of the states lies in shells that aren't named, such as most elements' outer s, or in no orbital, as between the atoms. Most metals' empty p shells aren't projected on, so their neighbours' counts and shares take in part of that weight.", "The d shell of La is wide enough to take in part of the neighbours' states, so its weight in the filled states and at the Fermi level can be too high.", "The f shell of La is empty in the free atom, so its count is mixed in from other states, and its weight in the filled states and at the Fermi level depends much on the projection.", "These states are calculated without spin–orbit coupling, which would split Pt 5d."], "caution": "The crystal's structure or ground state is in some doubt; see the notes after the results.", "values": {"filled_shells": {"La 5d": {"electrons_per_atom": 2.1, "centre_eV": -2.43, "lower_mark_eV": -6.0, "upper_mark_eV": -0.3}, "La 4f": {"electrons_per_atom": 0.2, "centre_eV": -1.73, "lower_mark_eV": -4.5, "upper_mark_eV": -0.2}, "Pt 5d": {"electrons_per_atom": 8.9, "centre_eV": -3.52, "lower_mark_eV": -4.6, "upper_mark_eV": -2.3}, "Ga 4s": {"electrons_per_atom": 1.2, "centre_eV": -6.01, "lower_mark_eV": -8.2, "upper_mark_eV": -2.4}, "Ga 4p": {"electrons_per_atom": 2.0, "centre_eV": -2.21, "lower_mark_eV": -6.3, "upper_mark_eV": -0.4}}, "states_at_the_fermi_level_per_eV_per_atom": 0.67, "mean_states_per_eV_per_atom_in_ranges_from_the_fermi_level": {"−1.5 to 0 eV": 0.62, "−0.3 to 0 eV": 0.6, "0 to 0.3 eV": 0.71, "0 to 1.5 eV": 0.68}, "shares_at_the_fermi_level_percent": {"La 5d": 42, "Ga 4p": 36, "La 4f": 6, "Pt 5d": 4, "Ga 4s": 2, "the rest": 8}, "states_at_the_fermi_level_per_eV_per_atom_of_its_element": {"La 5d": 0.78, "La 4f": 0.11, "Pt 5d": 0.16, "Ga 4s": 0.036, "Ga 4p": 0.53}}, "structure": {"cell": {"a": 7.185, "b": 3.962, "c": 9.383, "beta": 93.45}, "sites": [["La", "2m", 0.2471, 0, 0.5621], ["La", "2m", 0.3233, 0, 0.125], ["Pt", "2n", 0.4274, 0.5, 0.3543], ["Ga", "1b", 0, 0.5, 0], ["Ga", "2n", 0.0552, 0.5, 0.2966], ["Ga", "2n", 0.294, 0.5, 0.8388]], "relaxed_in": "r²SCAN", "starting_structure": "a guess, made by putting other elements into a known structure and scaling its cell"}, "ground_state": {"method": "r²SCAN", "program": "our DFT code", "energy_above_hull_meV_per_atom": 200, "magnetic_order": "none"}, "notes_on_the_results": {"notes": ["Within 1.5 eV of the Fermi level the density of states, per eV and atom and averaged over about 0.1 eV, is highest (0.74) at +0.35 eV. Within 1.5 eV of the Fermi level it is lowest (0.54) at the lower end of that range.", "The remaining notes are on the crystal's structure and ground state.", "The crystal's relaxation moved far from the starting structure."]}, "run_times": {"this_property": ["Our DFT code, r²SCAN single point with density of states (11 atoms, 180 k-points, 1,071-point k-mesh for the density of states): 48 s on 16 vCPUs (AMD EPYC)."]}}